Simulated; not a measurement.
{"formula": "Fr2Se2", "space_group": "Immm", "property": "Bader charges", "method": {"name": "r²SCAN+rVV10, with Bader's analysis of the density", "program": "our DFT code", "known_error": "In our tests on over 100 crystals, our DFT code's and VASP's mean charges of an element differed by 0.01 e in the median, and by about 0.3 e at most, in perchlorates, where our DFT code's match a calculation with all the electrons."}, "notes": ["A Bader charge is not an oxidation state: in a salt it's usually smaller, and in an alloy it also counts how the atoms share the space.", "Our own script averages the atoms' charges, and gives any maximum of the density on a bond between two like atoms of a non-metal or metalloid to those atoms.", "The values leave out spin–orbit coupling.", "The remaining notes are on the crystal's structure and ground state.", "Nearly all the compounds of Fr from which the hull is built are copies of like elements' compounds, so a missing competing phase is likelier than usual.", "The gap in r²SCAN+rVV10 is typically 20 to 30% too narrow, by our tests."], "structure": {"cell": {"a": 5.34, "b": 7.809, "c": 9.468}, "sites": [["Fr", "4i", 0, 0, 0.2647], ["Se", "4g", 0, 0.3467, 0]], "relaxed_in": "r²SCAN+rVV10", "starting_structure": "a guess, made by putting other elements into another crystal's structure, with its cell estimated from like compounds, by learned potentials and a fit to DFT's volumes"}, "values": {"mean_charges_e": {"Fr": 0.79, "Se": -0.79}, "mean_basin_volumes_Å3": {"Fr": 45.8, "Se": 42.4}}, "ground_state": {"method": "r²SCAN+rVV10", "program": "our DFT code", "energy_above_hull_meV_per_atom": 37, "magnetic_order": "none"}, "notes_on_the_results": {"notes": ["The basins leave out 11% of the cell, where the density is under 0.001 electrons per bohr³.", "The remaining notes are on the crystal's structure and ground state.", "The crystal lies 37 meV per atom above another structure of this formula, one built by analogy with a form of CsTe, in space group Pbam."]}, "run_times": {"this_property": ["Our DFT code, r²SCAN+rVV10 single point with Bader charges (4 atoms, 192 k-points): 25 s on 4 vCPUs (Intel Xeon)."]}}